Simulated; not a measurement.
{"reaction": "TaHCp2 + GeH4 → TaH2(GeH3)Cp2", "what": "Oxidative addition in the gas: the metal inserts into the Ge–H bond of GeH4.", "abbreviations": {"Cp": "cyclopentadienyl, C5H5"}, "about": "One reaction of two uncharged molecules in the gas. The first is a precursor for atomic layer or chemical vapour deposition, a fragment of one or the product of its earlier exchanges, and the other a co-reactant, etchant, by-product or radical that it may meet. Such reactions run where doses overlap, and are only analogues of those on a surface. The reaction was listed by rule, so the same pair may react faster in another way, and its molecules may never have been made. Each is taken as a monomer, though some, such as BH3 and many of Al's, dimerise. Formulas show which atoms are joined, and no multiple bonds.", "method": {"program": "PySCF 2.15.1, in Gaussian basis sets with density fitting. Elements beyond Kr have scalar-relativistic core potentials, and lighter ones no relativity.", "search": "The learned potential OrbMol-v2 searched each molecule's shapes, conformers and spins. It sought the path from random guesses with the bonds half made, and by drawing the free molecules together, and followed each saddle down on both sides. Isomers of one complex are taken to interconvert freely.", "structures": "The lowest few forms of each molecule and the lowest path's saddles were relaxed in ωB97X-D3(BJ), in def2-TZVP with def2-SVP on C and H. So were that path's intermediates, and the reactants' complex and the deepest one where the potential binds them by over 34 kJ/mol, in one whole spin. That functional also gave the harmonic vibrations (by finite differences), the dipoles, the Mayer bond orders and the Hirshfeld charges, whose free atoms are spherical, spin-restricted Hartree–Fock ones.", "energies": "Single points on those structures in def2-TZVPD, with no counterpoise correction. ωB97M-V is the main method, and each molecule has the spin that is lowest in it. Open shells are unrestricted, and so is a singlet saddle, pair's complex or molecule with a partly filled d shell, where ωB97X-D3(BJ) finds that lower. Those states were tested for stability only in that functional, from which the others start. The d⁰ molecules of Cr, Ru and Os were tested too, unless a doubt says otherwise, but are taken as open shells only where all four functionals prefer that by 8 kJ/mol or more, since exact exchange favours it. Other singlet molecules are restricted and untested. r²SCAN has no exact exchange, and usually puts barriers too low. Spin–orbit coupling is left out, but for the levels of free O, OH and halogen atoms, which are from separate first-order PBE0 runs in our DFT code.", "thermal_terms": "Ideal gases at 1 bar, of rigid rotors with unscaled harmonic vibrations, each in one conformer. The entropy of modes under about 100 cm⁻¹ is damped by Grimme's formula. All the methods share these terms.", "rates": "Transition-state theory from the free reactants over each saddle, with Eckart's tunnelling. That is in series with their meeting, as hard spheres 5 Å across, and with the products' parting, by detailed balance with such a meeting (or for a single product, with its falling apart at kT/h). They're forward rates, in the limit of high pressure, with any complex in a steady state. An error of 10 kJ/mol changes one eightfold at 300 °C. The shared entropies' error can be tenfold too, and isn't in the spread."}, "known_errors": ["Against measurements on small molecules, ωB97M-V missed three of our five marks. Its reaction enthalpies are off by 7 kJ/mol on average (8%) in 27 cases with no transition metal, which passed, and by 20 (24%) in 14 with one, which missed. Its 16 rates of abstraction are off threefold on average, which passed. Its 12 other rates are off twentyfold, and their changes between like cases by 106%, which missed. The worst are its only two of transition metals: Ti(NMe2)4 with NH3 is ten million times too slow, for no known reason, and Fe(CO)4 with H2, which changes spin, 20,000 times too fast. Its 20 activation energies are off by 7 kJ/mol (42%), which missed. In that order CCSD(T), which lacks that Ti case, is off by 6%, 16%, elevenfold, eightfold and 21%. Four more cases have no calculated rate. Nearly all the rates are of silanes and germanes, and none is of Mo, W, Ru, Rh or Ir, nor of an exchange between centres, a silylation, an addition to an oxo or a transfer of O.", "In 47 random cases with a rate, most of them small, a separate search from other random starts gave one over ten times higher in 1 (2%), by 300,000 times, and over ten times lower in 2.", "DFT refines only the potential's lowest saddle for a stage, unless that fails. "], "molecules": {"TaHCp2": {"spin": "triplet", "other_spins_over_it_kJ_mol": {"singlet, as one determinant that mixes spins (⟨S²⟩ is 1.00 in ωB97M-V), so the pure spin's gap can be twice this": {"ωB97M-V": 24.5, "PW6B95-D3(BJ)": 23.0, "PBE0-D3(BJ)": 22.8, "r²SCAN-D4": 19.1}}, "charges_e": ["Ta +0.24"], "dipole_D": 1.9, "symmetry_number": 2}, "GeH4": {"spin": "singlet", "reacting_bonds": ["Ge–H 1.53 Å, order 0.96"], "charges_e": ["Ge +0.24"], "dipole_D": 0.0, "symmetry_number": 12}, "TaH2(GeH3)Cp2": {"spin": "singlet", "reacting_bonds": ["Ta–Ge 2.64 Å, order 0.98", "Ta–H 1.75 Å, order 0.86"], "charges_e": ["Ta +0.25"], "dipole_D": 5.37, "symmetry_number": 1}}, "the_parted_bond_in_the_product": "Ge–H 2.48 Å, order 0.03", "reaction_enthalpy_at_298_K_kJ_mol": {"ωB97M-V": -154.9, "PW6B95-D3(BJ)": -167.2, "PBE0-D3(BJ)": -163.0, "r²SCAN-D4": -151.5, "range": "15.7 kJ/mol, 10% of their mean size", "signs": "agree"}, "of_which_zero_point_kJ_mol": 14.5, "reaction_entropy_at_298_K_J_mol_K": -162.9, "ωB97M-V_reaction_free_energy_at_1_bar_kJ_mol": {"100 °C": -93.7, "200 °C": -76.9, "300 °C": -60.1, "400 °C": -43.4}, "paths": [{"whole_spin": "singlet", "tries": 76, "path": "The lowest found. A lower one may exist.", "stages": [{"no_barrier": "On the potential the free reactants can fall together into the product with no barrier. ωB97X-D3(BJ) single points at 22 places on that approach, from +30 to -203 kJ/mol over those molecules in their lowest spins, show none over 4 kJ/mol, though one between two of them wouldn't show, and that functional and basis tend to bind more than ωB97M-V does."}]}, {"whole_spin": "triplet", "tries": 192, "path": "The lowest found, which DFT didn't confirm whole, so it has no rate. A lower one may exist.", "stages": [{"saddle_between": "the reactants' complex and an intermediate with both the old and the new bonds, by descents in DFT", "imaginary_mode_cm-1": "251i", "enthalpy_over_the_free_reactants_at_298_K_kJ_mol": {"ωB97M-V": 93.0, "PW6B95-D3(BJ)": 84.2, "PBE0-D3(BJ)": 84.1, "r²SCAN-D4": 83.3, "range": "9.7 kJ/mol, 11% of their mean size", "signs": "agree"}, "of_which_zero_point_kJ_mol": 2.0, "entropy_at_298_K_J_mol_K": -134.5, "parting": ["Ge–H 1.59 Å, order 0.68"], "forming": ["Ta–Ge 3.06 Å, order 0.36", "Ta–H 2.03 Å, order 0.27"], "charge_on_the_first_reactants_atoms_e": -0.02, "spin_on_them": 1.82, "structure_Å": "Ta 0.00 0.00 0.00; C 0.50 1.32 2.33; H -0.21 2.02 2.75; C 0.55 -0.07 2.58; H -0.08 -0.61 3.29; C 1.57 -0.65 1.78; H 1.91 -1.68 1.82; C 2.14 0.40 0.99; H 2.99 0.31 0.31; C 1.43 1.60 1.29; H 1.64 2.58 0.86; C -1.87 -0.70 -1.22; H -1.79 -1.37 -2.08; C -1.89 0.72 -1.26; H -1.75 1.33 -2.15; C -2.07 1.21 0.07; H -2.12 2.26 0.36; C -2.20 0.09 0.93; H -2.35 0.13 2.00; C -2.06 -1.10 0.15; H -2.14 -2.12 0.51; H 0.68 0.73 -1.49; Ge 1.80 -1.42 -2.02; H 2.45 -2.83 -2.11; H 1.05 -1.62 -0.64; H 2.93 -0.40 -2.06; H 0.82 -1.30 -3.20"}, {"no_saddle_in_DFT": "The potential has one between an intermediate with both the old and the new bonds and the product. DFT converged no saddle from it.", "electronic_energy_of_the_potentials_saddle_over_the_free_reactants_kJ_mol": {"ωB97M-V": 146.2, "PW6B95-D3(BJ)": 127.1, "PBE0-D3(BJ)": 132.0, "r²SCAN-D4": 132.9, "range": "19.1 kJ/mol, 14% of their mean size", "signs": "agree"}}], "lowest_complexes_found": [{"what": "an intermediate with both the old and the new bonds", "enthalpy_over_the_free_reactants_at_298_K_kJ_mol": {"ωB97M-V": 87.4, "PW6B95-D3(BJ)": 69.7, "PBE0-D3(BJ)": 71.3, "r²SCAN-D4": 70.9, "range": "17.7 kJ/mol, 24% of their mean size", "signs": "agree"}, "entropy_at_298_K_J_mol_K": -136.2, "parting": ["Ge–H 1.78 Å, order 0.38"], "forming": ["Ta–Ge 2.71 Å, order 0.72", "Ta–H 1.83 Å, order 0.53"], "charge_on_the_first_reactants_atoms_e": 0.13, "spin_on_them": 1.6}]}], "rates": {"whole_spin": "singlet", "no_saddle": "The methods enter only by the reaction's free energy, so their agreement says nothing of the rate's error.", "°C": [100, 200, 300, 400], "log10_rate_constant_cm3_per_molecule_and_s": {"hard spheres": [-9.6, -9.5, -9.5, -9.4]}, "ωB97M-V_log10_chance_per_collision": [0.0, 0.0, 0.0, 0.0], "ωB97M-V_limited_at_300_°C_by": "the reactants' meeting, so this is only a ceiling, and the need to line up can make the real rate far lower"}, "doubts": ["A single product has to lose its energy in collisions, so at a reactor's low pressure the rate can be far lower, or the product may fall apart in another way.", "An open 5d shell has strong spin–orbit coupling, which is left out, and can move these energies by tens of kJ/mol.", "Some of these results are doubtful; see the notes after them."], "notes_on_the_results": {"doubts": ["The rate is the singlet path's, which the reactants in their lowest spins can reach only by a change of spin. That crossing wasn't calculated, and can make it far slower."]}, "run_times": ["search over shapes, conformers and spins, with the learned potential OrbMol-v2, 2 runs (5 to 22 atoms): 10 to 265 s each on 4 vCPUs (AMD EPYC, Intel Xeon).", "ωB97X-D3(BJ) relaxations and vibrations, and single points in four functionals, in PySCF (22 atoms): 4,456 s on 8 vCPUs (AMD EPYC).", "ωB97X-D3(BJ) relaxations and vibrations, and single points in four functionals, in PySCF (5 atoms): 24 s on 4 vCPUs (AMD EPYC).", "search over shapes, conformers and spins, with the learned potential OrbMol-v2 (27 atoms): 194 s on 16 vCPUs (AMD EPYC).", "ωB97X-D3(BJ) relaxations and vibrations, and single points in four functionals, in PySCF (27 atoms): 6,124 s on 16 vCPUs (AMD EPYC).", "search for a reaction's path, with the learned potential OrbMol-v2, 3 runs (27 atoms): 801 to 3,146 s each on 16 vCPUs (AMD EPYC, Intel Xeon).", "ωB97X-D3(BJ) single points along a path, in PySCF (27 atoms): 2,444 s on 16 vCPUs (Intel Xeon).", "ωB97X-D3(BJ) saddle search and vibrations, and single points in four functionals, in PySCF, 2 runs (27 atoms): 10,593 to 11,265 s each on 16 vCPUs (AMD EPYC, Intel Xeon).", "ωB97X-D3(BJ) relaxation of a complex, its vibrations, and single points in four functionals, in PySCF (27 atoms): 5,545 s on 16 vCPUs (AMD EPYC)."]}